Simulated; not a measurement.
{"formula": "K2Cm2Ti3O10", "space_group": "I4/mmm", "property": "orbital make-up of the electronic states", "method": {"name": "r²SCAN, with Löwdin's projections of the states", "program": "our DFT code", "known_error": "In our tests on 61 crystals, our DFT code and VASP agreed within 0.05 eV on a centre and 1 point on a share nine times in ten, but another choice of orbitals often changes a share by 10 to 60% of itself, and typically moves a centre by 0.1 eV, or by 0.3 for an early metal's d and 0.7 for a metal's p."}, "notes": ["Our DFT code projects the states on free atoms' orbitals, made orthogonal by Löwdin's method, and our own script averages over energy, so counts and shares are approximate.", "A shell's centre is the mean energy of the middle 80% of its filled states, over all its element's atoms, and its marks are the means around their 10% and 90% points. Its count includes its share of the bonds, so a formally empty shell has one too.", "What a shell has below the lowest energy that is counted, as in the 2s bands of N, O and F, is left out, so its count can be short.", "Energies are from the valence-band top, and states are counted down to −12 eV, or −17 for K 3p. A shell may have gaps between its marks, so its centre is a mean and needn't be a level. Weight in a distant band can pull a mark far out, and the centre too.", "In reality the 5f states of Cm are much changed by spin–orbit coupling and by correlation, which are left out, so their figures are only a rough guide.", "The shares of the highest filled and the lowest empty state are means over any states that are degenerate with them. Those within 0.3 eV can differ, since a flatter band nearby can outweigh that state.", "The rest of the states lies in shells that aren't named, such as most elements' outer s, or in no orbital, as between the atoms. Most metals' empty p shells aren't projected on, so their neighbours' counts and shares take in part of that weight.", "The d shell of Cm is wide enough to take in part of the neighbours' states, so its weight in the filled states can be too high.", "The remaining notes are on the crystal's structure and ground state.", "Nearly all the compounds of Cm from which the hull is built are copies of like elements' compounds, so a missing competing phase is likelier than usual.", "The gap in r²SCAN is typically 20 to 30% too narrow, by our tests.", "With spin–orbit coupling a gap in r²SCAN is usually too narrow, so it needn't be nearer the real one than the gap without.", "r²SCAN can choose the wrong magnetic order, or give one to a crystal that really has none."], "caution": "The crystal's structure or ground state is in some doubt; see the notes after the results.", "values": {"filled_shells": {"K 3p": {"electrons_per_atom": 6.0, "centre_eV": -12.13, "lower_mark_eV": -12.3, "upper_mark_eV": -12.0}, "Cm 6d": {"electrons_per_atom": 1.1, "centre_eV": -3.15, "lower_mark_eV": -4.7, "upper_mark_eV": -1.1}, "Cm 5f": {"electrons_per_atom": 7.1, "centre_eV": -1.45, "lower_mark_eV": -2.4, "upper_mark_eV": -0.7}, "Ti 3d": {"electrons_per_atom": 2.0, "centre_eV": -3.4, "lower_mark_eV": -4.6, "upper_mark_eV": -1.6}, "O 2p": {"electrons_per_atom": 4.9, "centre_eV": -2.46, "lower_mark_eV": -4.4, "upper_mark_eV": -0.8}}, "shares_within_0.3_eV_of_the_valence_band_top_percent": {"O 2p": 78, "Cm 5f": 19, "Cm 6d": 1, "Ti 3d": 1, "the rest": 1}, "shares_within_0.3_eV_of_the_conduction_band_bottom_percent": {"Ti 3d": 91, "Cm 6d": 3, "Cm 5f": 3, "O 2p": 2}, "shares_of_the_highest_filled_state_percent": {"O 2p": 80, "Cm 5f": 18, "Ti 3d": 1, "the rest": 1}, "shares_of_the_lowest_empty_state_percent": {"Ti 3d": 94, "Cm 6d": 5, "Cm 5f": 1}}, "structure": {"cell": {"a": 3.856, "c": 29.533}, "sites": [["K", "4e", 0, 0, 0.2921], ["Cm", "4e", 0, 0, 0.4281], ["Ti", "2a", 0, 0, 0], ["Ti", "4e", 0, 0, 0.1394], ["O", "4c", 0, 0.5, 0], ["O", "4e", 0, 0, 0.0646], ["O", "4e", 0, 0, 0.1986], ["O", "8g", 0, 0.5, 0.1257]], "relaxed_in": "r²SCAN", "starting_structure": "a guess, made by putting other elements into another crystal's structure, with its cell estimated from like compounds, by learned potentials and a fit to DFT's volumes"}, "ground_state": {"method": "r²SCAN", "program": "our DFT code", "energy_above_hull_meV_per_atom": 15, "magnetic_order": "antiferromagnetic"}, "notes_on_the_results": {"notes": ["The highest energy at which K 3p holds most of the states is −11.97 eV, and the next band begins 6.60 eV above that.", "The remaining notes are on the crystal's structure and ground state.", "The ground state's band edges weren't searched for again with spin–orbit coupling, so its gap with that may be too wide."]}, "run_times": {"this_property": ["Our DFT code, r²SCAN single point with density of states (34 atoms, 5×5×5 k-mesh, 1,210-point k-mesh for the density of states, spin-polarised): 2.6 min on 16 vCPUs (Intel Xeon)."]}}